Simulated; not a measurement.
{"formula": "K4AtO5", "space_group": "I4", "property": "relaxed structure and formation energy", "method": {"name": "r²SCAN", "program": "our DFT code", "known_error": "On oxides and halides in our tests, it missed measured formation enthalpies by 0.07 eV per atom and volumes by 1% on average."}, "notes": ["A learned potential took the relaxation's first steps, and DFT finished it. No distortion of lower symmetry was looked for, except any that an order of spins or orbitals brings, so the crystal may be unstable against one.", "The values with spin–orbit coupling rest on a further run, with no atom moved and the spins started along c. All the others leave it out. In our tests on six compounds, our DFT code and VASP differed by 0.01 eV per atom on average in the coupling's effect on the formation energy.", "The hull is built from a list of measured and predicted phases of these elements, in the same method. Most of those were relaxed by a learned potential and then loosely by DFT, which in a few left the potential's cell as it was.", "A label such as O1 counts that element's sites, in the structure's order.", "The formation energy is relative to bcc K, solid At₂ (a calculated form, as the solid has never been made) and O₂ molecules.", "Our list of phases has no other structure of this formula, so none was compared.", "Nearly all the compounds of At from which the hull is built are copies of like elements' compounds, so a missing competing phase is likelier than usual.", "Spin–orbit coupling, left out unless a result names it, is strong in At. In our r²SCAN tests it raised four astatides' formation energies by 0.2 eV per At atom, lowered KAtF₄'s by as much, and narrowed the astatides' gaps by up to 0.9 eV.", "Astatine has no stable isotope, so this crystal is radioactive.", "Its gap is called direct or indirect in the zone of the magnetic cell, which is twice as large as the crystal's primitive cell and folds its bands.", "r²SCAN can choose the wrong magnetic order, or give one to a crystal that really has none."], "caution": "Some of these results are doubtful; see the notes after them.", "values": {"formation_energy_eV_per_atom": -1.244, "energy_above_hull_meV_per_atom": 19, "band_gap_eV": 0.84, "gap_is_direct": false, "least_direct_gap_eV": 0.93, "density_g_per_cm3": 3.98, "volume_Å3_per_atom": 18.61, "magnetic_order": "antiferromagnetic", "kind_of_order_is_decided_in_this_method": false, "net_moment_μB_per_formula_unit": 0.0, "formation_energy_with_spin_orbit_eV_per_atom": -1.18, "band_gap_with_spin_orbit_eV": 0.83, "dimensions_of_bonding": 3, "is_polar": true, "nearest_neighbours_Å": {"At–O": 1.95, "K–O": 2.67}, "neighbours": {"K": "6 O at 2.67 to 3.07 Å", "At": "5 O (1 at 1.95 and 4 at 2.07 Å)", "O1": "1 At at 1.95 Å and 4 K at 2.67 Å", "O2": "1 At at 2.07 Å and 5 K at 2.67 to 3.07 Å"}, "shortest_distances_of_other_pairs_Å": {"K–K": 3.61}, "lowest_mixture_of_other_formulas": [{"formula": "K5AtO6", "space_group": "C2/m", "share_of_atoms": 0.9, "formation_energy_eV_per_atom": -1.284, "structure_is_by_analogy": true}, {"formula": "KAtO3", "space_group": "R3c", "share_of_atoms": 0.083, "formation_energy_eV_per_atom": -0.98, "structure_is_by_analogy": true}, {"formula": "KAt", "space_group": "Fm-3m", "share_of_atoms": 0.017, "formation_energy_eV_per_atom": -1.511, "structure_is_by_analogy": true}], "energy_above_that_mixture_meV_per_atom": 19}, "structure": {"cell": {"a": 8.215, "c": 5.515}, "sites": [["K", "8c", 0.0922, 0.3008, 0], ["At", "2a", 0, 0, 0.4741], ["O", "2a", 0, 0, 0.1203], ["O", "8c", 0.0788, 0.2389, 0.5049]], "relaxed_in": "r²SCAN", "before_relaxation": {"source": "a guess, made by putting other elements into another crystal's structure, with its cell estimated from like compounds, by learned potentials and a fit to DFT's volumes", "space_group": "I4", "cell": {"a": 8.168, "c": 5.502}, "sites": [["K", "8c", 0.094, 0.3005, 0], ["At", "2a", 0, 0, 0.4712], ["O", "2a", 0, 0, 0.1122], ["O", "8c", 0.078, 0.239, 0.5105]]}}, "notes_on_the_results": {"notes": ["The relaxed crystal is itself among the listed phases, one built by analogy with a form of K₄IO₅.", "The magnetic order is undecided, since the lowest states are too close to rank with confidence.", "The gap depends on the order: in r²SCAN and on the same k-points, another state, with a net moment of 1.0 μB per formula unit, has a gap that is 0.35 eV narrower.", "Spin–orbit coupling changes the gap by at most a third, and on average narrows the direct gaps by under a third of the least one, so the bands are taken not to be inverted by it.", "Where a spin is spread over several atoms, as here, the gap in r²SCAN was typically about half of HSE06's in our tests."]}, "run_times": {"relaxation_and_ground_state": ["The learned potential PET-MAD, first guess at the structure, which DFT may not use (10 atoms): 13 s on 4 vCPUs (AMD EPYC).", "Our DFT code, r²SCAN single point, 13 runs: from 7 s (10 atoms, 81 k-points, light settings) to 88 s (10 atoms, 81 k-points, spin-polarised, light settings) on 4 vCPUs (Intel Xeon), summing to 9.0 min.", "Our DFT code, r²SCAN single point, 7 runs (spin-polarised): from 16 s (20 atoms, 48 k-points, light settings) to 5.0 min (20 atoms, 108 k-points, light settings) on 16 vCPUs, summing to 11 min.", "Our DFT code, r²SCAN relaxation (10 atoms, 96 k-points, spin-polarised, 9 steps): 57 s on 16 vCPUs (Intel Xeon).", "Our DFT code, r²SCAN single point with band energies, 4 runs (20 atoms, spin-polarised): from 75 s (128 k-points, bands at 15 k-points) to 2.5 min (128 k-points, bands at 229 k-points) on 16 vCPUs, summing to 7.3 min.", "Our DFT code, r²SCAN+SOC single point with band energies, 2 runs (20 atoms, 40 k-points): 3.3 min (bands at 13 k-points) and 44 min (with a search for the band edges over many further k-points) on 16 vCPUs (Intel Xeon).", "Together these used 18 vCPU-hours."]}}